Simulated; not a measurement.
{"series": "Wet etching by water, helped by H₃PO₄, with 3 further water molecules: Si(SiH₃)–SiH₃, with OH or F on the centre", "what_changes": "the number of F groups on the centre", "about": "These values are gathered from the members' own records, and the series may have further members that aren't given here. A pair of members is compared in the methods that have both. The methods disagree on it if two put it in opposite orders, each by more than any stated margin, and it's otherwise too close to tell if one is within that margin. Signs are counted likewise. A percentage is null where the mean size is within the margin. Agreement between methods doesn't show that they're right.", "quantities": [{"quantity": "the free-energy barrier at 25 °C, in kJ/mol, as the largest rise from the separate reactants, their complex or an intermediate", "methods_and_checks": ["Each cluster is a free molecule, whose name gives the bond that breaks after a dash, or as atoms 1 and 2 of its SMILES, and one step's rate isn't a film's etch rate. The functionals' values are def2-TZVPD single points by PySCF 2.15.1, in SMD water unless another continuum is named, on B3LYP-D4's structures, which a learned potential proposed, and with B3LYP-D4's vibrations. Any CCSD(T) is Psi4 1.11's DLPNO, with MP2's correction to the basis limit and ωB97M-V's solvation. The separate reactants are the cluster alone, and the etchant with its waters, each at 1 mol/L but for water, which is pure. Every method's barrier is along the path whose top is the lowest found by ωB97M-V, though it may start from a minimum beside that path, and every method's highest free energy is on that same path, which needn't be the lowest by the other methods. These calculations missed their check against measurements. ωB97M-V's barriers are 13 kJ/mol (17%) off on average for molecules in water, and order 49 of 53 clearly different pairs rightly, but its differences are about as far off as the measured ones are large. Against films' etch rates it's 27 kJ/mol (30%) off for Si, Ge and their compounds, and 44 (54%) too low for metals' oxides. It orders only 24 of 35 clear pairs of films rightly, and wrongly makes nitride faster than silica in dilute HF, and Ge slower than Si in H₂O₂.", "Water's own path also runs in such a bath, so a barrier above water's doesn't mean that this etchant slows the step."], "members": [{"member": "Si(SiH₃)(OH)₂–SiH₃", "note": "Direct.", "ωB97M-V": 93.5, "PBE0-D3(BJ)": 90.0, "r²SCAN-D4": 87.4, "LC-ωPBE-D3(BJ)": 106.3, "ωB97M-V in C-PCM": 100.7}, {"member": "Si(SiH₃)F₂–SiH₃", "note": "Associative.", "ωB97M-V": 85.2, "PBE0-D3(BJ)": 84.8, "r²SCAN-D4": 80.8, "LC-ωPBE-D3(BJ)": 98.8, "ωB97M-V in C-PCM": 89.8}], "agreement": {"margin": 4.0, "all methods": {"on_each_member's_sign": {"agree": 2, "disagree": 0}, "on_each_pair's_order": {"agree": 1, "disagree": 0}}, "PBE0-D3(BJ) against ωB97M-V": {"on_each_member's_sign": {"agree": 2, "disagree": 0}, "on_each_pair's_order": {"agree": 1, "disagree": 0}, "mean_difference": -1.95, "mean_absolute_difference_as_percent_of_the_mean_size": 2.2, "mean_absolute_difference_in_changes_between_members_as_percent_of_their_mean_size": 37.3}, "r²SCAN-D4 against ωB97M-V": {"on_each_member's_sign": {"agree": 2, "disagree": 0}, "on_each_pair's_order": {"agree": 1, "disagree": 0}, "mean_difference": -5.25, "mean_absolute_difference_as_percent_of_the_mean_size": 5.9, "mean_absolute_difference_in_changes_between_members_as_percent_of_their_mean_size": 20.5}, "LC-ωPBE-D3(BJ) against ωB97M-V": {"on_each_member's_sign": {"agree": 2, "disagree": 0}, "on_each_pair's_order": {"agree": 1, "disagree": 0}, "mean_difference": 13.2, "mean_absolute_difference_as_percent_of_the_mean_size": 14.8, "mean_absolute_difference_in_changes_between_members_as_percent_of_their_mean_size": 9.6}, "ωB97M-V in C-PCM against ωB97M-V": {"on_each_member's_sign": {"agree": 2, "disagree": 0}, "on_each_pair's_order": {"agree": 1, "disagree": 0}, "mean_difference": 5.9, "mean_absolute_difference_as_percent_of_the_mean_size": 6.6, "mean_absolute_difference_in_changes_between_members_as_percent_of_their_mean_size": 31.3}}}, {"quantity": "the path's highest free energy above the separate reactants at 25 °C, in kJ/mol", "methods_and_checks": ["Each cluster is a free molecule, whose name gives the bond that breaks after a dash, or as atoms 1 and 2 of its SMILES, and one step's rate isn't a film's etch rate. The functionals' values are def2-TZVPD single points by PySCF 2.15.1, in SMD water unless another continuum is named, on B3LYP-D4's structures, which a learned potential proposed, and with B3LYP-D4's vibrations. Any CCSD(T) is Psi4 1.11's DLPNO, with MP2's correction to the basis limit and ωB97M-V's solvation. The separate reactants are the cluster alone, and the etchant with its waters, each at 1 mol/L but for water, which is pure. Every method's barrier is along the path whose top is the lowest found by ωB97M-V, though it may start from a minimum beside that path, and every method's highest free energy is on that same path, which needn't be the lowest by the other methods. These calculations missed their check against measurements. ωB97M-V's barriers are 13 kJ/mol (17%) off on average for molecules in water, and order 49 of 53 clearly different pairs rightly, but its differences are about as far off as the measured ones are large. Against films' etch rates it's 27 kJ/mol (30%) off for Si, Ge and their compounds, and 44 (54%) too low for metals' oxides. It orders only 24 of 35 clear pairs of films rightly, and wrongly makes nitride faster than silica in dilute HF, and Ge slower than Si in H₂O₂.", "Water's own path also runs in such a bath, so a barrier above water's doesn't mean that this etchant slows the step."], "members": [{"member": "Si(SiH₃)(OH)₂–SiH₃", "ωB97M-V": 93.5, "PBE0-D3(BJ)": 90.0, "r²SCAN-D4": 87.4, "LC-ωPBE-D3(BJ)": 106.3, "ωB97M-V in C-PCM": 100.7}, {"member": "Si(SiH₃)F₂–SiH₃", "ωB97M-V": 85.2, "PBE0-D3(BJ)": 84.8, "r²SCAN-D4": 80.8, "LC-ωPBE-D3(BJ)": 98.8, "ωB97M-V in C-PCM": 89.8}], "agreement": {"margin": 4.0, "all methods": {"on_each_member's_sign": {"agree": 2, "disagree": 0}, "on_each_pair's_order": {"agree": 1, "disagree": 0}}, "PBE0-D3(BJ) against ωB97M-V": {"on_each_member's_sign": {"agree": 2, "disagree": 0}, "on_each_pair's_order": {"agree": 1, "disagree": 0}, "mean_difference": -1.95, "mean_absolute_difference_as_percent_of_the_mean_size": 2.2, "mean_absolute_difference_in_changes_between_members_as_percent_of_their_mean_size": 37.3}, "r²SCAN-D4 against ωB97M-V": {"on_each_member's_sign": {"agree": 2, "disagree": 0}, "on_each_pair's_order": {"agree": 1, "disagree": 0}, "mean_difference": -5.25, "mean_absolute_difference_as_percent_of_the_mean_size": 5.9, "mean_absolute_difference_in_changes_between_members_as_percent_of_their_mean_size": 20.5}, "LC-ωPBE-D3(BJ) against ωB97M-V": {"on_each_member's_sign": {"agree": 2, "disagree": 0}, "on_each_pair's_order": {"agree": 1, "disagree": 0}, "mean_difference": 13.2, "mean_absolute_difference_as_percent_of_the_mean_size": 14.8, "mean_absolute_difference_in_changes_between_members_as_percent_of_their_mean_size": 9.6}, "ωB97M-V in C-PCM against ωB97M-V": {"on_each_member's_sign": {"agree": 2, "disagree": 0}, "on_each_pair's_order": {"agree": 1, "disagree": 0}, "mean_difference": 5.9, "mean_absolute_difference_as_percent_of_the_mean_size": 6.6, "mean_absolute_difference_in_changes_between_members_as_percent_of_their_mean_size": 31.3}}}]}